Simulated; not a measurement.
{"property": "local vibrational modes of a defect", "host": "α-Al₂O₃", "formula": "Al2O3", "defect": "C on a site of O paired with Mg on a site of Al", "symbol": "C_O–Mg_Al", "charge": "+1", "space_group_of_the_host": "R-3c", "series": ["Local modes of C on a site of O paired with another defect, in α-Al₂O₃", "Local modes of C_O–Mg_Al in α-Al₂O₃, by charge", "Local modes of C_O–Mg_Al(+1) across hosts"], "method": "Every value is calculated by DFT, and not measured, in the plane-wave PAW program VASP 6.6.1, and is in the meta-GGA r²SCAN unless it's under another method's name. The cell has 80 sites, on the lattice of r²SCAN in our DFT code, with one mean-value k-point, a cutoff of 500 eV and the PAW files Al, C_GW_new, Mg and O_GW_new. Its charge has a uniform background, and its forces no correction for that. Each run began with a rough one in PBEsol, from neutral atoms, whose mismatch in charge can set off a BRMIX warning there. The form and spin that it starts from were the lowest at this charge in HSE06, in a search of many sites, shapes and spins in our DFT code, on an earlier build, in which this charge is stable for some Fermi levels. That leaves out states whose carrier spreads into the host's bands. Such a search misses a lower form in about 4% of cases. r²SCAN relaxed that start, and moved each light atom (C#1 and Mg#2) by ±0.02 Å along three axes. The other force constants began as the perfect supercell's in r²SCAN, with guessed springs for new bonds. Those that a local mode needs were then calculated, by further moves along it, until at least 95% of it lay along calculated moves. That analysis is by our own code. To compare methods, the screened hybrid HSE06 and the GGAs PBEsol and RPBE were each set to relax the defect in that cell, and to move it there along the highest of those modes, up to three (only the highest of a degenerate set), allowing for a small change in their shape. All keep that one lattice. Each method's own would change its values. There is no dispersion term, spin–orbit coupling, temperature or zero-point expansion of the lattice.", "lab_check": "For modes of heavier atoms, r²SCAN passed a check against 45 measured lines in semiconductors, with none in an oxide. It found no mode for one. Its harmonic values of the rest were 2.0% off on average and 9% at worst, and its changes between defects in one host were 8% off, with the right sign in 269 of the 270 that were over 3%. HSE06 was about 2% off, and PBEsol and RPBE 3 to 4% too low. Over both H and heavier atoms, 45 isotope shifts were 4.6% off. Most of the measured lines were read in abstracts, reviews and tables, and no mode in a gap of the host's bands was among them.", "known_error": "In 95 defects in oxides, nitrides and other crystals with wide gaps, a cell of about twice this size changed local modes by 0.5% on average and 2.6% at most, but for one that relaxed otherwise. A 2×2×2 k-mesh changed those of about 120 defects by 0.2% on average and 3% at most. Harder PAW files at 950 eV changed 115 defects' modes by 0.5% on average and 7% at most. Moving every atom changed three defects' by at most 0.2%. A mode near a band's edge can count as local in one cell and not in another, and one can be missed if it's weakly localised, above all in a gap, or if it lies mostly on a displaced neighbour. Under 1,000 cm⁻¹ HSE06's values, which come from its forces, are now and then rough. ", "definitions": "A local mode here lies outside the perfect crystal's phonon bands (over 1% above their top, or in a gap and 2.5% clear of them), and has at least 30% of its kinetic energy on the light atoms and their neighbours. The defect's other atoms may have modes of their own, which are given apart, and only where they were calculated and lie over 2% above the bands. The point group is that of the atoms within about 3 Å of the defect, to 0.05 Å. Modes that it makes degenerate are given as one, at their mean, since the cell's shape and its k-points can split them, and can lower the point group too. Wavenumbers are harmonic unless they're called anharmonic, and are for each element's commonest isotope. Whether a mode shows in infrared absorption or Raman scattering isn't calculated. A light atom's force constants and own wavenumbers are with every other atom held, along its three principal axes, and aren't lines of a spectrum. Its quartiles are those of the wavenumbers among which its kinetic energy along that axis is shared once all atoms move. Inside the host's bands these are rough, since they rest mostly on the perfect crystal's force constants, and are no sharp lines. A small v is a vacancy.", "structure_in_r²SCAN": {"shape": "One C lies between the sites, with 2 O at 1.55 to 1.59 Å, 2 Al at 2.01 to 2.05 Å and 1 Mg at 2.12 Å. One Mg lies on a 6-fold site of Al, with 5 O at 1.87 to 2.15 Å and 1 C at 2.12 Å. A 4-fold site of O is empty, 1.07 Å from the C and 1.95 Å from the Mg. Those two atoms are 2.12 Å apart.", "point_group": "C1", "atoms_Å": {"C#1": "0.000 0.000 0.000", "Mg#2": "-1.489 1.514 -0.066", "O#3": "0.281 -1.152 0.998", "O#4": "0.196 1.193 1.038", "O#5": "-3.165 1.575 -0.899", "O#6": "-0.352 2.865 -0.909", "O#7": "-2.135 2.719 1.383", "Al#8": "1.185 0.087 -1.623", "Al#9": "-1.552 -1.238 0.521", "O#10": "-2.210 0.165 1.446"}, "largest_force_left_eV/Å": 0.007}, "electrons_in_r²SCAN": {"net_spin_μB": 0, "least_gap_within_one_spin_at_the_k_point_eV": 4.43, "energies_of_other_net_spins_above_it_unrelaxed_eV": {"2 μB": 3.57}}, "top_of_the_host's_phonon_bands_in_r²SCAN": "877 cm⁻¹, from the force constants of a perfect cell of 190 sites. Those lack the long-range field of the longest longitudinal optical waves, which may lie higher, or in a gap. Without that field a gap among the optical bands can also close, and a mode in it then isn't listed.", "local_modes": [{"r²SCAN_wavenumber_cm⁻¹": 907, "degeneracy": 1, "lies": "3% above the host's phonon bands, but so near them that the longest longitudinal optical waves, which the cell lacks, may reach it", "shares_of_its_kinetic_energy": {"C#1": 0.58, "O#3": 0.12, "O#10": 0.06, "Al#8": 0.06, "O#4": 0.06}, "moves_for_a_longest_of_1": {"C#1": "-0.27 -0.30 0.92", "Mg#2": "-0.04 0.03 0.02", "O#3": "-0.17 0.13 -0.33", "O#4": "-0.01 0.08 -0.26", "O#5": "0.05 -0.01 0.03", "O#6": "0.03 -0.05 0.03", "O#7": "0.00 -0.03 -0.05", "Al#8": "0.14 -0.01 -0.16", "Al#9": "0.08 0.04 0.05", "O#10": "0.17 -0.09 -0.20"}, "changes_of_bonds_with_those_moves": {"C#1–O#3": -1.1, "C#1–O#4": -0.45, "C#1–Al#8": 1.12, "C#1–Al#9": -0.69, "C#1–Mg#2": 0.1, "Mg#2–O#7": -0.1, "Mg#2–O#4": -0.13, "Mg#2–O#10": -0.15}, "direction_of_C#1's_move": "24° from the c axis", "isotopes_in_r²SCAN": [{"change": "¹³C in place of ¹²C at C#1", "wavenumber_cm⁻¹": 888, "shift_cm⁻¹": -18.9}], "by_method_cm⁻¹": {"r²SCAN": 907, "HSE06": 941, "PBEsol": 904, "RPBE": 898}, "methods'_range_as_%_of_their_mean": 4.7}], "light_atoms_in_r²SCAN": [{"atom": "C#1", "neighbours_Å": {"O#3": 1.55, "O#4": 1.593, "Al#8": 2.011, "Al#9": 2.053, "Mg#2": 2.124}, "principal_axes": [{"axis": "-0.50 -0.16 0.85", "force_constant_eV/Å²": 28.3, "own_wavenumber_cm⁻¹": 801, "quartiles_cm⁻¹": [760, 910, 910]}, {"axis": "0.76 -0.56 0.34", "force_constant_eV/Å²": 22.3, "own_wavenumber_cm⁻¹": 710, "quartiles_cm⁻¹": [560, 780, 790]}, {"axis": "-0.42 -0.81 -0.40", "force_constant_eV/Å²": 15.4, "own_wavenumber_cm⁻¹": 591, "quartiles_cm⁻¹": [440, 640, 680]}]}, {"atom": "Mg#2", "neighbours_Å": {"O#5": 1.873, "O#6": 1.957, "O#7": 1.993, "O#4": 2.039, "C#1": 2.124, "O#10": 2.15}, "principal_axes": [{"axis": "-0.93 0.22 -0.28", "force_constant_eV/Å²": 26.1, "own_wavenumber_cm⁻¹": 544, "quartiles_cm⁻¹": [340, 480, 640]}, {"axis": "0.23 0.97 0.02", "force_constant_eV/Å²": 13.1, "own_wavenumber_cm⁻¹": 385, "quartiles_cm⁻¹": [260, 330, 430]}, {"axis": "0.28 -0.04 -0.96", "force_constant_eV/Å²": 12.0, "own_wavenumber_cm⁻¹": 369, "quartiles_cm⁻¹": [230, 310, 410]}]}], "bonds_by_method_Å": {"mean from C#1 to O#3 and O#4": {"r²SCAN": 1.571, "HSE06": 1.541, "PBEsol": 1.55, "RPBE": 1.573}, "Mg#2–O#5": {"r²SCAN": 1.873, "HSE06": 1.873, "PBEsol": 1.87, "RPBE": 1.867}}, "host_crystal": {"primitive_cell_Å": ["-4.7596 0.0000 0.0000", "2.3798 -4.1219 0.0000", "-2.3798 1.3740 4.3321"], "supercell_matrices": {"80 sites": [[-2, -2, 0], [-2, 0, 0], [0, 0, -2]]}}, "run_times": ["r²SCAN relaxation, force constants and local modes, in VASP, in the small cell (80 atoms): 1,603 s on 16 vCPUs (AMD EPYC).", "HSE06 relaxation and displacements, in VASP, in the small cell (80 atoms): 1,060 s on 16 vCPUs (Intel Xeon).", "PBEsol relaxation and displacements, in VASP, in the small cell (80 atoms): 259 s on 16 vCPUs (AMD EPYC).", "RPBE relaxation and displacements, in VASP, in the small cell (80 atoms): 219 s on 16 vCPUs (AMD EPYC).", "r²SCAN single point at another spin, in VASP, in the small cell (80 atoms): 124 s on 16 vCPUs (AMD EPYC)."]}